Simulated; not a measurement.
{"formula": "Gd2Pd2O5", "space_group": "P4_2/m", "property": "orbital make-up of the electronic states", "method": {"name": "r²SCAN, with Löwdin's projections of the states", "program": "our DFT code", "known_error": "In our tests on 61 crystals, our DFT code and VASP agreed within 0.05 eV on a centre and 1 point on a share nine times in ten, but another choice of orbitals often changes a share by 10 to 60% of itself, and typically moves a centre by 0.1 eV, or by 0.3 for an early metal's d and 0.7 for a metal's p."}, "notes": ["Our DFT code projects the states on free atoms' orbitals, made orthogonal by Löwdin's method, and our own script averages over energy, so counts and shares are approximate.", "A shell's centre is the mean energy of the middle 80% of its filled states, over all its element's atoms, and its marks are the means around their 10% and 90% points. Its count includes its share of the bonds, so a formally empty shell has one too.", "What a shell has below the lowest energy that is counted, as in the 2s bands of N, O and F, is left out, so its count can be short.", "r²SCAN puts Gd's filled 4f states about 3 eV too high, and its empty ones too low.", "Energies are from the valence-band top, and states are counted down to −12 eV. A shell may have gaps between its marks, so its centre is a mean and needn't be a level. Weight in a distant band can pull a mark far out, and the centre too.", "The shares of the highest filled and the lowest empty state are means over any states that are degenerate with them. Those within 0.3 eV can differ, since a flatter band nearby can outweigh that state.", "The rest of the states lies in shells that aren't named, such as most elements' outer s, or in no orbital, as between the atoms. Most metals' empty p shells aren't projected on, so their neighbours' counts and shares take in part of that weight.", "The d shell of Gd is wide enough to take in part of the neighbours' states, so its weight in the filled states can be too high.", "These states are calculated without spin–orbit coupling, which would split Gd 4f.", "The remaining notes are on the crystal's structure and ground state.", "The gap in r²SCAN is typically 20 to 30% too narrow, by our tests.", "r²SCAN can choose the wrong magnetic order, or give one to a crystal that really has none."], "values": {"filled_shells": {"Gd 5d": {"electrons_per_atom": 1.2, "centre_eV": -3.69, "lower_mark_eV": -5.6, "upper_mark_eV": -1.3}, "Gd 4f": {"electrons_per_atom": 7.1, "centre_eV": -3.46, "lower_mark_eV": -3.9, "upper_mark_eV": -2.8}, "Pd 4d": {"electrons_per_atom": 8.6, "centre_eV": -2.38, "lower_mark_eV": -5.6, "upper_mark_eV": -0.5}, "O 2p": {"electrons_per_atom": 4.9, "centre_eV": -3.51, "lower_mark_eV": -5.7, "upper_mark_eV": -1.0}}, "shares_within_0.3_eV_of_the_valence_band_top_percent": {"Pd 4d": 64, "O 2p": 25, "Gd 5d": 3, "Gd 4f": 1, "the rest": 8}, "shares_within_0.3_eV_of_the_conduction_band_bottom_percent": {"Pd 4d": 54, "O 2p": 32, "Gd 5d": 3, "Gd 4f": 1, "the rest": 10}, "shares_of_the_highest_filled_state_percent": {"Pd 4d": 62, "O 2p": 26, "Gd 5d": 2, "the rest": 9}, "shares_of_the_lowest_empty_state_percent": {"Pd 4d": 57, "O 2p": 27, "Gd 5d": 3, "Gd 4f": 1, "the rest": 12}}, "structure": {"cell": {"a": 6.472, "c": 5.507}, "sites": [["Gd", "4j", 0.1046, 0.2583, 0], ["Pd", "4j", 0.4043, 0.6997, 0], ["O", "2e", 0, 0, 0.25], ["O", "8k", 0.1919, 0.6029, 0.2417]], "relaxed_in": "r²SCAN", "starting_structure": "a guess, made by putting other elements into another crystal's structure, and relaxing or resizing it with learned potentials"}, "ground_state": {"method": "r²SCAN", "program": "our DFT code", "energy_above_hull_meV_per_atom": 0, "magnetic_order": "antiferromagnetic"}, "run_times": {"this_property": ["Our DFT code, r²SCAN single point with density of states (18 atoms, 80 k-points, 810-point k-mesh for the density of states, spin-polarised): 2.9 min on 16 vCPUs (Intel Xeon)."]}}